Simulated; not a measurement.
{"formula": "Zr6SiTe2", "space_group": "P-62m", "property": "magnetic ground state among collinear orders", "method": {"name": "r²SCAN", "program": "dft", "known_error": "On metals with no moment on V to Ni or in an f shell in our tests, it told rightly whether a magnet has a net moment or is an antiferromagnet in 4 of 7, gave moments to 7 of 18 that have no magnetic order, and made weak magnets' moments several times too large. Its competing phases and elements may have used any of our builds. Put on one zero, their energies agreed within 0.13 meV per atom in nine of ten, but about one magnetic run in fifty ended in another state."}, "notes": ["The moments are spins alone, and a site's is that within a sphere whose radius is about 0.4 of its atom's shortest bond.", "A label such as Zr1 counts that element's sites, in the structure's order.", "The values with spin–orbit coupling rest on a further run, with no atom moved and the spins started along c. All the others leave it out.", "The polarisation is averaged over about 0.1 eV."], "caution": "Some of these results are doubtful; see the notes after them.", "structure": {"cell": {"a": 7.583, "c": 3.896}, "sites": [["Zr", "3f", 0.4, 0, 0], ["Zr", "3g", 0.7572, 0, 0.5], ["Si", "1a", 0, 0, 0], ["Te", "2d", "1/3", "2/3", 0.5]], "relaxed_in": "r²SCAN", "starting_structure": "a guess, made by putting other elements into another crystal's structure, and relaxing or resizing it with learned potentials"}, "values": {"magnetic_order": "ferromagnetic", "kind_of_order_is_decided_in_this_method": true, "net_moment_μB_per_formula_unit": 1.11, "magnetisation_T": 0.067, "site_moments_μB": {"Zr1": 0.05, "Zr2": 0.15}, "spin_polarisation_at_fermi_level_percent": 26, "with_spin_orbit": {"net_spin_moment_μB_per_formula_unit": 0.82}, "without_it_on_the_same_k_points": {"net_spin_moment_μB_per_formula_unit": 0.86}, "list_of_orders": [{"order": "parallel spins", "energy_meV_per_magnetic_atom": 0}, {"order": "no moments", "energy_meV_per_magnetic_atom": 5.7}]}, "ground_state": {"method": "r²SCAN", "program": "dft", "energy_above_hull_meV_per_atom": 39}, "notes_on_the_results": {"notes": ["By their coarse meshes of k-points, the list's energies can be several meV off.", "DFT often gives a metal weak moments that the real one lacks, so this one's may not be real.", "This is the lowest state found from seven collinear starts. The list's distances and energies, per magnetic atom, are from rougher runs with fewer k-points, on the structure relaxed from parallel spins. With the full k-points, and relaxed only where that promised a gain, the best other state lies 5.1 meV per magnetic atom higher. The atoms that count as magnetic here are half of the Zr."]}}